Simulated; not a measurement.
{"series": "Wet etching by H₂O₂ with HCl, as an oxidant, with 3 further water molecules: Si–GeH₃, with OH or GeH₃ on the centre", "what_changes": "the number of GeH₃ groups on the centre", "about": "These values are gathered from the members' own records, and the series may have further members that aren't given here. A pair of members is compared in the methods that have both. The methods disagree on it if two put it in opposite orders, each by more than any stated margin, and it's otherwise too close to tell if one is within that margin. Signs are counted likewise. A percentage is null where the mean size is within the margin. Agreement between methods doesn't show that they're right.", "quantities": [{"quantity": "the free-energy barrier at 25 °C, in kJ/mol, as the largest rise from the separate reactants, their complex or an intermediate", "methods_and_checks": ["Each cluster is a free molecule, whose name gives the bond that breaks after a dash, or as atoms 1 and 2 of its SMILES, and one step's rate isn't a film's etch rate. The functionals' values are def2-TZVPD single points by PySCF 2.15.1, in SMD water unless another continuum is named, on B3LYP-D4's structures, which a learned potential proposed, and with B3LYP-D4's vibrations. Any CCSD(T) is Psi4 1.11's DLPNO, with MP2's correction to the basis limit and ωB97M-V's solvation. The separate reactants are the cluster alone, and the etchant with its waters, each at 1 mol/L but for water, which is pure. Every method's barrier is along the path whose top is the lowest found by ωB97M-V, though it may start from a minimum beside that path, and every method's highest free energy is on that same path, which needn't be the lowest by the other methods. These calculations missed their check against measurements. ωB97M-V's barriers are 13 kJ/mol (17%) off on average for molecules in water, and order 49 of 53 clearly different pairs rightly, but its differences are about as far off as the measured ones are large. Against films' etch rates it's 27 kJ/mol (30%) off for Si, Ge and their compounds, and 44 (54%) too low for metals' oxides. It orders only 24 of 35 clear pairs of films rightly, and wrongly makes nitride faster than silica in dilute HF, and Ge slower than Si in H₂O₂.", "In our oxidations by peroxides, ωB97M-V is on average 14 kJ/mol (about 12% of the barrier) above CCSD(T) at 100 highest saddles whose O–O is over 1.7 Å, by up to 49, but on average level with it at 292 shorter ones. So a barrier with a long O–O is probably too high, and its choice between two mechanisms with unlike O–O lengths is unreliable.", "The products' complex is the lowest oxidised form that was found, which may lie further steps beyond the last saddle.", "The etchant's parts start together, and the cost of bringing them together from a dilute bath is left out."], "members": [{"member": "Si(OH)₃–GeH₃", "note": "Oxidation in several steps. Its zero leaves out the coming together of Cl⁻, H₃O⁺ and H₂O₂ from a dilute bath, whose free energy is +42 kJ/mol by ωB97M-V at 1 mol/L, from three waters round each.", "ωB97M-V": 94.3, "PBE0-D3(BJ)": 75.3, "r²SCAN-D4": 50.9, "LC-ωPBE-D3(BJ)": 112.2, "ωB97M-V in C-PCM": 87.4}, {"member": "Si(GeH₃)(OH)₂–GeH₃", "note": "Oxidation in several steps. Its zero leaves out the coming together of Cl⁻, H₃O⁺ and H₂O₂ from a dilute bath, whose free energy is +42 kJ/mol by ωB97M-V at 1 mol/L, from three waters round each.", "ωB97M-V": 95.3, "PBE0-D3(BJ)": 78.8, "r²SCAN-D4": 50.8, "LC-ωPBE-D3(BJ)": 109.9, "ωB97M-V in C-PCM": 95.1}, {"member": "Si(GeH₃)₂(OH)–GeH₃", "note": "Oxidation in several steps. Its zero leaves out the coming together of Cl⁻, H₃O⁺ and H₂O₂ from a dilute bath, whose free energy is +42 kJ/mol by ωB97M-V at 1 mol/L, from three waters round each. Its record lists a doubt.", "ωB97M-V": 103.5, "PBE0-D3(BJ)": 103.0, "r²SCAN-D4": 77.8, "LC-ωPBE-D3(BJ)": 122.8, "ωB97M-V in C-PCM": 101.9}, {"member": "Si(GeH₃)₃–GeH₃", "note": "Oxidation in one step. Its zero leaves out the coming together of Cl⁻, H₃O⁺ and H₂O₂ from a dilute bath, whose free energy is +42 kJ/mol by ωB97M-V at 1 mol/L, from three waters round each.", "ωB97M-V": 151.3, "PBE0-D3(BJ)": 135.0, "r²SCAN-D4": 98.7, "LC-ωPBE-D3(BJ)": 178.8, "ωB97M-V in C-PCM": 156.7}], "agreement": {"margin": 4.0, "all methods": {"on_each_member's_sign": {"agree": 4, "disagree": 0}, "on_each_pair's_order": {"agree": 5, "disagree": 0, "too_close_to_tell": 1}}, "PBE0-D3(BJ) against ωB97M-V": {"on_each_member's_sign": {"agree": 4, "disagree": 0}, "on_each_pair's_order": {"agree": 5, "disagree": 0, "too_close_to_tell": 1}, "mean_difference": -13.1, "mean_absolute_difference_as_percent_of_the_mean_size": 11.8, "mean_absolute_difference_in_changes_between_members_as_percent_of_their_mean_size": 31.1}, "r²SCAN-D4 against ωB97M-V": {"on_each_member's_sign": {"agree": 4, "disagree": 0}, "on_each_pair's_order": {"agree": 5, "disagree": 0, "too_close_to_tell": 1}, "mean_difference": -41.6, "mean_absolute_difference_as_percent_of_the_mean_size": 37.4, "mean_absolute_difference_in_changes_between_members_as_percent_of_their_mean_size": 45.6}, "LC-ωPBE-D3(BJ) against ωB97M-V": {"on_each_member's_sign": {"agree": 4, "disagree": 0}, "on_each_pair's_order": {"agree": 5, "disagree": 0, "too_close_to_tell": 1}, "mean_difference": 19.8, "mean_absolute_difference_as_percent_of_the_mean_size": 17.8, "mean_absolute_difference_in_changes_between_members_as_percent_of_their_mean_size": 22.4}, "ωB97M-V in C-PCM against ωB97M-V": {"on_each_member's_sign": {"agree": 4, "disagree": 0}, "on_each_pair's_order": {"agree": 5, "disagree": 0, "too_close_to_tell": 1}, "mean_difference": -0.825, "mean_absolute_difference_as_percent_of_the_mean_size": 3.2, "mean_absolute_difference_in_changes_between_members_as_percent_of_their_mean_size": 21.4}}}, {"quantity": "the path's highest free energy above the separate reactants at 25 °C, in kJ/mol", "methods_and_checks": ["Each cluster is a free molecule, whose name gives the bond that breaks after a dash, or as atoms 1 and 2 of its SMILES, and one step's rate isn't a film's etch rate. The functionals' values are def2-TZVPD single points by PySCF 2.15.1, in SMD water unless another continuum is named, on B3LYP-D4's structures, which a learned potential proposed, and with B3LYP-D4's vibrations. Any CCSD(T) is Psi4 1.11's DLPNO, with MP2's correction to the basis limit and ωB97M-V's solvation. The separate reactants are the cluster alone, and the etchant with its waters, each at 1 mol/L but for water, which is pure. Every method's barrier is along the path whose top is the lowest found by ωB97M-V, though it may start from a minimum beside that path, and every method's highest free energy is on that same path, which needn't be the lowest by the other methods. These calculations missed their check against measurements. ωB97M-V's barriers are 13 kJ/mol (17%) off on average for molecules in water, and order 49 of 53 clearly different pairs rightly, but its differences are about as far off as the measured ones are large. Against films' etch rates it's 27 kJ/mol (30%) off for Si, Ge and their compounds, and 44 (54%) too low for metals' oxides. It orders only 24 of 35 clear pairs of films rightly, and wrongly makes nitride faster than silica in dilute HF, and Ge slower than Si in H₂O₂.", "In our oxidations by peroxides, ωB97M-V is on average 14 kJ/mol (about 12% of the barrier) above CCSD(T) at 100 highest saddles whose O–O is over 1.7 Å, by up to 49, but on average level with it at 292 shorter ones. So a barrier with a long O–O is probably too high, and its choice between two mechanisms with unlike O–O lengths is unreliable.", "The products' complex is the lowest oxidised form that was found, which may lie further steps beyond the last saddle.", "The etchant's parts start together, and the cost of bringing them together from a dilute bath is left out."], "members": [{"member": "Si(OH)₃–GeH₃", "ωB97M-V": 94.3, "PBE0-D3(BJ)": 75.3, "r²SCAN-D4": 50.9, "LC-ωPBE-D3(BJ)": 112.2, "ωB97M-V in C-PCM": 87.4}, {"member": "Si(GeH₃)(OH)₂–GeH₃", "ωB97M-V": 95.3, "PBE0-D3(BJ)": 78.8, "r²SCAN-D4": 50.8, "LC-ωPBE-D3(BJ)": 109.9, "ωB97M-V in C-PCM": 95.1}, {"member": "Si(GeH₃)₂(OH)–GeH₃", "ωB97M-V": 103.5, "PBE0-D3(BJ)": 103.0, "r²SCAN-D4": 77.8, "LC-ωPBE-D3(BJ)": 122.8, "ωB97M-V in C-PCM": 101.9}, {"member": "Si(GeH₃)₃–GeH₃", "ωB97M-V": 151.3, "PBE0-D3(BJ)": 135.0, "r²SCAN-D4": 98.7, "LC-ωPBE-D3(BJ)": 178.8, "ωB97M-V in C-PCM": 156.7}], "agreement": {"margin": 4.0, "all methods": {"on_each_member's_sign": {"agree": 4, "disagree": 0}, "on_each_pair's_order": {"agree": 5, "disagree": 0, "too_close_to_tell": 1}}, "PBE0-D3(BJ) against ωB97M-V": {"on_each_member's_sign": {"agree": 4, "disagree": 0}, "on_each_pair's_order": {"agree": 5, "disagree": 0, "too_close_to_tell": 1}, "mean_difference": -13.1, "mean_absolute_difference_as_percent_of_the_mean_size": 11.8, "mean_absolute_difference_in_changes_between_members_as_percent_of_their_mean_size": 31.1}, "r²SCAN-D4 against ωB97M-V": {"on_each_member's_sign": {"agree": 4, "disagree": 0}, "on_each_pair's_order": {"agree": 5, "disagree": 0, "too_close_to_tell": 1}, "mean_difference": -41.6, "mean_absolute_difference_as_percent_of_the_mean_size": 37.4, "mean_absolute_difference_in_changes_between_members_as_percent_of_their_mean_size": 45.6}, "LC-ωPBE-D3(BJ) against ωB97M-V": {"on_each_member's_sign": {"agree": 4, "disagree": 0}, "on_each_pair's_order": {"agree": 5, "disagree": 0, "too_close_to_tell": 1}, "mean_difference": 19.8, "mean_absolute_difference_as_percent_of_the_mean_size": 17.8, "mean_absolute_difference_in_changes_between_members_as_percent_of_their_mean_size": 22.4}, "ωB97M-V in C-PCM against ωB97M-V": {"on_each_member's_sign": {"agree": 4, "disagree": 0}, "on_each_pair's_order": {"agree": 5, "disagree": 0, "too_close_to_tell": 1}, "mean_difference": -0.825, "mean_absolute_difference_as_percent_of_the_mean_size": 3.2, "mean_absolute_difference_in_changes_between_members_as_percent_of_their_mean_size": 21.4}}}]}